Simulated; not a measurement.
{"material": "P2₁/m Nb₂Se₃(10-1) on Pnma SrCO₃(101)", "family": "metals on semiconductors and insulators", "design": {"substrate": "SrCO3", "film": "Nb2Se3", "fit": 1}, "method": "One abrupt interface between two stoichiometric slabs in vacuum, at 0 K, with the film strained to the substrate. Indices are on the axes of each space group's standard setting. Each crystal was relaxed beforehand in r²SCAN+rVV10 in VASP. The learned potential PET-MAD ranked its faces and endings, and with D3 chose the arrangement, and but for magnetic metals and some other magnets set the film's thinning and inner displacements and each slab's far face, which DFT holds as they are. r²SCAN+rVV10 in our DFT code (PAW, 480 eV, dipole correction) relaxed up to 6 Å on each side of the interface, and the same atoms of each slab alone, for up to three pairs of endings. The values are those of the pair with the highest work of separation less the cost of its two cuts, which is the potential's less what the bare slabs gain in DFT. Band edges are those of the unstrained bulk crystals in HSE06, plus any spin–orbit shift from r²SCAN in VASP, lined up by the atoms' potentials in each slab's middle, and followed to the interface along any field there.", "check_against_measurements": {"summary": "The barriers were compared with published measurements on 249 pairs, whatever face was measured and with a pair's two barriers related by its measured gap, and were 0.45 eV off for electrons and 0.53 for holes (root mean square), with the largest misses on wide gaps. Their differences between two substrates under one metal beat predicting none, though for electrons only narrowly without the gaps of over 5 eV, but those between two metals on one substrate didn't: they were 0.44 eV off against 0.38, though 70% of those measured at 0.2 eV or more had the right sign. The works were compared with those of 62 pairs, mostly from liquid drops on ceramics or glass and then raised by 28% (the median by which the solid metals' calculated surface energies exceed their liquids' measured surface tensions), and were 0.76 J/m² too high on average, most of all on nitrides, SiC and diamond, and their differences were worse than predicting none (1.04 against 0.54 J/m²). The dipole is unchecked. Where two metals' barriers were calculated to differ by 0.65 eV or more, the measured difference was typically a third of that, so a ranking of metals is the calculation's, and may not hold in real contacts. The 25 electron barriers that were calculated at 0.6 eV or less, with 1.5 eV or more for holes, were 0.5 eV too low on average. About a fifth of the library was added after this comparison: most of its magnets, ordered alloys and semimetals, every crystal of over 24 atoms, and those with Pr, Nd or a noble gas. Eleven electron barriers with those metals, seven of them Cr's, were then 0.77 eV off, or 0.43 without Cr on BN, which was 2.2 eV too low. Three more were stopped unfinished.", "properties": {"electron barrier": {"bar": "missed, with an error in a change of substrate of 0.63 eV, against a bar of 0.40 and 1.31 for predicting no change", "least_change_taken_as_resolved": "0.65 eV"}, "hole barrier": {"bar": "missed, with an error in a change of substrate of 0.80 eV, against a bar of 0.40 and 1.71 for predicting no change", "least_change_taken_as_resolved": "0.8 eV"}}, "failed": {"a barrier's change between two metals on one substrate": "an error of 0.44 eV, against a bar of 0.40 and 0.38 for predicting no change", "work of separation": "an error in a change of 1.04 J/m², against a bar of 0.45 and 0.54 for predicting no change"}}, "known_limit": "Against measurements of liquid metals on crystals with a gap, this method's works of separation did worse than predicting no change. They are those of ideal, clean faces, and can be many times the measured ones, above all on diamond, SiC and nitrides.", "warnings": ["Nothing tests how far the two crystals would react in time, or whether this interface could be grown. Other faces, endings or oxygen contents can give very different values."], "substrate": {"formula": "SrCO3", "space_group": "Pnma", "lattice_lengths_A": [5.914, 5.107, 8.407], "face": "(101)", "cells_in_the_ending": 1, "outer_planes_before_relaxing": "O₂, SrC at 0.3 Å, SrO₃ at 1.0 Å, C at 1.2 Å", "on_the_relaxed_bare_face": "each element's outermost atom lies at a depth of 0.0 Å for O, 0.3 Å for C and 0.5 Å for Sr", "hse06_gap_eV": 6.4, "r2scan_rvv10_gap_without_spin_orbit_coupling_eV": 5.05, "spin_orbit_coupling_included": true, "bare_ionisation_energy_eV": 6.77, "bare_electron_affinity_eV": 0.37}, "film": {"formula": "Nb2Se3", "space_group": "P2_1/m", "lattice_lengths_A": [6.554, 3.453, 9.237], "face": "(10-1)", "cells_in_the_ending": 1, "outer_planes_before_relaxing": "Se₂, NbSe at 0.6 Å, Nb₂ at 1.8 Å, NbSe at 3.1 Å", "on_the_relaxed_bare_face": "each element's outermost atom lies at a depth of 0.0 Å for Se and 1.0 Å for Nb", "note": "The lattice lengths are the unstrained crystal's, and the bare levels the strained film's.", "bare_work_function_eV": 4.87}, "fit": "3 cells of Nb₂Se₃(10-1) on 2 of SrCO₃(101), with [101] along [010], in 105.0 Å² and 220 atoms; the film is strained by +2.5% and −0.8% in the plane and −0.4% along its normal", "values": {"electron_barrier_eV": 3.81, "hole_barrier_eV": 2.59, "work_of_separation_J_per_m2": 0.39, "shortest_distance_across_A": 2.25, "interface_dipole_eV": 0.69}, "standard_errors": {}, "definitions": {"electron_barrier_eV": "The substrate's conduction edge less the Fermi level.", "hole_barrier_eV": "The Fermi level less the substrate's valence edge.", "work_of_separation_J_per_m2": "The energy to part the interface into two relaxed slabs, with the film still strained.", "shortest_distance_across_A": "The shortest distance between an atom of the substrate and one of the film.", "interface_dipole_eV": "How far joining raises the film's levels against the substrate's, from where a common vacuum level puts them."}, "search": ["the learned potential PET-MAD, with D3's dispersion, relaxed 32 placings, and has a work of separation of 0.42 J/m² for this one", "SrCO₃ ends, before relaxing and in one cell of its face, in O₂, SrC at 0.3 Å, SrO₃ at 1.0 Å, C at 1.2 Å", "Nb₂Se₃ ends, before relaxing and in one cell of its face, in Se₂, NbSe at 0.6 Å, Nb₂ at 1.8 Å, NbSe at 3.1 Å"], "other_endings": [], "bonding": "shortest distance across 2.25 Å (Nb–O, the film's atom first); contacts within 1.17 times their covalent radii and 0.7 Å of both atoms' shortest: Nb–O 1.0 per nm² at 2.25 Å, Se–Sr 4.8 per nm² at 3.06–3.63 Å", "structure": {"cell_A": [[10.215, 0.0, 0.0], [0.0, 10.279, 0.0], [0.0, 0.0, 43.2]], "symbols": "O O Sr C O O O Sr C O O C Sr O O O C Sr O O O O Sr C O O O Sr C O O C Sr O O O C Sr O O O O Sr C O O O Sr C O O C Sr O O O C Sr O O O O Sr C O O O Sr C O O C Sr O O O C Sr O O O O Sr C O O O Sr C O O C Sr O O O C Sr O O O O Sr C O O O Sr C O O C Sr O O O C Sr O O O O Sr C O O O Sr C O O C Sr O O O C Sr O O O O Sr C O O O Sr C O O C Sr O O O C Sr O O Se Se Se Nb Nb Nb Nb Se Se Se Se Se Se Nb Nb Nb Nb Se Se Se Se Se Se Nb Nb Nb Nb Se Se Se Se Se Se Nb Nb Nb Nb Se Se Se Se Se Se Nb Nb Nb Nb Se Se Se Se Se Se Nb Nb Nb Nb Se Se Se", "substrate_atoms": 160, "positions_from_the_learned_potential_A": [[4.95, 10.05, 6.51], [2.7, 10.06, 6.51], [1.27, 1.91, 6.99], [3.82, 0.29, 6.83], [0.16, 4.2, 7.33], [2.38, 4.18, 7.36], [3.83, 1.42, 7.49], [1.27, 8.33, 7.64], [1.28, 4.77, 7.61], [3.83, 7.77, 8.34], [1.28, 5.93, 8.22], [3.83, 8.76, 9.15], [3.83, 5.32, 9.13], [1.28, 1.89, 9.42], [4.94, 9.29, 9.53], [2.72, 9.29, 9.53], [1.28, 3.01, 10.06], [3.83, 1.37, 10.09], [0.16, 3.55, 10.39], [2.39, 3.55, 10.41], [4.94, 6.63, 11.29], [2.72, 6.63, 11.28], [1.28, 8.81, 11.62], [3.83, 7.15, 11.67], [0.16, 0.88, 12.15], [2.4, 0.88, 12.15], [3.83, 8.24, 12.36], [1.28, 4.82, 12.43], [1.28, 1.41, 12.53], [3.83, 4.31, 13.21], [1.28, 2.43, 13.32], [3.83, 5.33, 14.0], [3.83, 1.92, 14.1], [1.28, 8.77, 14.17], [4.95, 5.86, 14.37], [2.71, 5.86, 14.37], [1.28, 9.86, 14.86], [3.83, 8.21, 14.91], [0.16, 0.12, 15.23], [2.4, 0.12, 15.23], [4.95, 3.22, 16.13], [2.71, 3.22, 16.13], [1.28, 5.4, 16.45], [3.83, 3.75, 16.5], [0.16, 7.75, 16.99], [2.4, 7.75, 16.99], [3.83, 4.84, 17.2], [1.28, 1.41, 17.26], [1.28, 8.28, 17.36], [3.83, 0.91, 18.05], [1.28, 9.3, 18.16], [3.83, 1.93, 18.84], [3.83, 8.79, 18.94], [1.28, 5.37, 19.01], [4.95, 2.46, 19.21], [2.71, 2.46, 19.21], [1.28, 6.45, 19.7], [3.85, 4.82, 19.73], [0.16, 6.98, 20.08], [2.39, 6.98, 20.08], [4.95, 10.05, 21.01], [2.72, 10.09, 20.95], [1.28, 1.97, 21.24], [3.83, 0.32, 21.33], [0.19, 4.35, 21.78], [2.42, 4.37, 21.78], [3.83, 1.43, 21.99], [1.27, 8.29, 22.16], [1.3, 4.88, 22.16], [3.93, 7.63, 23.11], [1.29, 5.87, 22.98], [3.86, 8.78, 23.72], [3.82, 5.26, 23.76], [1.22, 1.73, 23.83], [4.93, 9.39, 24.05], [2.71, 9.32, 23.91], [1.18, 2.93, 24.33], [3.68, 1.3, 24.47], [0.04, 3.45, 24.6], [2.28, 3.53, 24.55], [10.06, 10.05, 6.51], [7.81, 10.06, 6.51], [6.38, 1.91, 6.99], [8.93, 0.29, 6.83], [5.27, 4.2, 7.33], [7.49, 4.18, 7.36], [8.93, 1.42, 7.49], [6.38, 8.33, 7.64], [6.38, 4.77, 7.61], [8.94, 7.77, 8.34], [6.39, 5.93, 8.22], [8.94, 8.76, 9.15], [8.94, 5.32, 9.13], [6.38, 1.89, 9.42], [10.05, 9.29, 9.53], [7.82, 9.29, 9.53], [6.39, 3.01, 10.06], [8.94, 1.37, 10.09], [5.27, 3.55, 10.39], [7.5, 3.55, 10.41], [10.05, 6.63, 11.29], [7.82, 6.63, 11.28], [6.38, 8.81, 11.62], [8.94, 7.15, 11.67], [5.27, 0.88, 12.15], [7.5, 0.88, 12.15], [8.94, 8.24, 12.36], [6.38, 4.82, 12.43], [6.38, 1.41, 12.53], [8.94, 4.31, 13.21], [6.38, 2.43, 13.32], [8.94, 5.33, 14.0], [8.94, 1.92, 14.1], [6.38, 8.77, 14.17], [10.06, 5.86, 14.37], [7.82, 5.86, 14.37], [6.38, 9.86, 14.86], [8.94, 8.21, 14.91], [5.27, 0.12, 15.23], [7.5, 0.12, 15.23], [10.06, 3.22, 16.13], [7.82, 3.22, 16.13], [6.38, 5.4, 16.45], [8.94, 3.75, 16.5], [5.27, 7.75, 16.99], [7.5, 7.75, 16.99], [8.94, 4.84, 17.2], [6.38, 1.41, 17.26], [6.38, 8.28, 17.36], [8.94, 0.91, 18.05], [6.38, 9.3, 18.16], [8.94, 1.93, 18.84], [8.94, 8.79, 18.94], [6.38, 5.37, 19.01], [10.06, 2.46, 19.21], [7.82, 2.46, 19.21], [6.39, 6.44, 19.73], [8.94, 4.81, 19.72], [5.27, 6.96, 20.11], [7.5, 6.94, 20.14], [10.04, 10.07, 20.94], [7.82, 10.03, 21.0], [6.38, 1.97, 21.29], [8.93, 0.32, 21.3], [5.3, 4.34, 21.88], [7.53, 4.3, 21.9], [8.92, 1.45, 21.92], [6.37, 8.24, 22.26], [6.42, 4.8, 22.32], [8.91, 7.65, 23.06], [6.44, 5.72, 23.22], [8.92, 8.76, 23.74], [9.02, 5.33, 23.69], [6.51, 2.05, 23.88], [10.03, 9.34, 23.98], [7.81, 9.3, 24.1], [6.28, 2.85, 24.85], [8.93, 1.27, 24.37], [5.15, 3.4, 25.0], [7.27, 3.05, 25.71], [1.54, 9.89, 36.53], [8.38, 1.33, 36.69], [5.31, 9.89, 36.17], [3.45, 1.33, 35.72], [0.08, 1.33, 35.01], [7.83, 9.89, 34.85], [4.48, 9.89, 33.68], [2.56, 1.32, 33.4], [9.74, 9.89, 33.2], [6.54, 1.32, 33.06], [4.37, 9.87, 30.81], [1.08, 1.37, 30.53], [8.3, 9.89, 30.42], [6.4, 1.35, 30.11], [3.08, 1.05, 29.06], [0.55, 9.8, 28.84], [7.42, 9.86, 28.08], [5.5, 1.26, 27.67], [2.39, 9.87, 27.1], [9.36, 1.32, 27.41], [1.54, 3.04, 36.53], [8.38, 4.75, 36.69], [5.31, 3.04, 36.17], [3.45, 4.76, 35.72], [0.08, 4.75, 35.01], [7.83, 3.04, 34.85], [4.48, 3.04, 33.68], [2.56, 4.75, 33.4], [9.74, 3.04, 33.2], [6.54, 4.75, 33.06], [4.34, 3.03, 30.74], [1.12, 4.8, 30.67], [8.29, 3.05, 30.33], [6.38, 4.74, 30.14], [3.01, 4.94, 28.99], [0.47, 3.25, 28.82], [7.32, 3.06, 27.95], [5.47, 4.83, 27.71], [2.5, 2.99, 27.41], [9.31, 4.82, 27.25], [1.54, 6.46, 36.53], [8.38, 8.18, 36.69], [5.31, 6.47, 36.17], [3.45, 8.18, 35.72], [0.08, 8.18, 35.01], [7.83, 6.46, 34.85], [4.48, 6.46, 33.68], [2.56, 8.18, 33.4], [9.74, 6.46, 33.2], [6.54, 8.17, 33.06], [4.35, 6.47, 30.77], [1.12, 8.13, 30.62], [8.29, 6.46, 30.42], [6.39, 8.18, 30.14], [3.08, 8.25, 28.99], [0.53, 6.42, 28.79], [7.38, 6.51, 28.09], [5.53, 8.2, 27.63], [2.44, 6.52, 27.08], [9.31, 8.18, 27.24]], "relaxed_positions_A": [[4.95, 10.05, 6.51], [2.7, 10.06, 6.51], [1.27, 1.91, 6.99], [3.82, 0.29, 6.83], [0.16, 4.2, 7.33], [2.38, 4.18, 7.36], [3.83, 1.42, 7.49], [1.27, 8.33, 7.64], [1.28, 4.77, 7.61], [3.83, 7.77, 8.34], [1.28, 5.93, 8.22], [3.83, 8.76, 9.15], [3.83, 5.32, 9.13], [1.28, 1.89, 9.42], [4.94, 9.29, 9.53], [2.72, 9.29, 9.53], [1.28, 3.01, 10.06], [3.83, 1.37, 10.09], [0.16, 3.55, 10.39], [2.39, 3.55, 10.41], [4.94, 6.63, 11.29], [2.72, 6.63, 11.28], [1.28, 8.81, 11.62], [3.83, 7.15, 11.67], [0.16, 0.88, 12.15], [2.4, 0.88, 12.15], [3.83, 8.24, 12.36], [1.28, 4.82, 12.43], [1.28, 1.41, 12.53], [3.83, 4.31, 13.21], [1.28, 2.43, 13.32], [3.83, 5.33, 14.0], [3.83, 1.92, 14.1], [1.28, 8.77, 14.17], [4.95, 5.86, 14.37], [2.71, 5.86, 14.37], [1.28, 9.86, 14.86], [3.83, 8.21, 14.91], [0.16, 0.12, 15.23], [2.4, 0.12, 15.23], [4.95, 3.22, 16.13], [2.71, 3.22, 16.13], [1.28, 5.4, 16.45], [3.83, 3.75, 16.5], [0.16, 7.75, 16.99], [2.4, 7.75, 16.99], [3.83, 4.84, 17.2], [1.28, 1.41, 17.26], [1.28, 8.28, 17.36], [3.83, 0.91, 18.05], [1.28, 9.3, 18.16], [3.83, 1.93, 18.84], [3.83, 8.79, 18.94], [1.28, 5.37, 19.01], [4.95, 2.46, 19.21], [2.71, 2.46, 19.21], [1.28, 6.46, 19.7], [3.85, 4.82, 19.73], [0.16, 6.98, 20.07], [2.39, 6.99, 20.07], [4.95, 10.06, 20.99], [2.72, 10.09, 20.95], [1.29, 1.97, 21.25], [3.84, 0.33, 21.33], [0.2, 4.36, 21.78], [2.42, 4.38, 21.78], [3.84, 1.43, 22.01], [1.28, 8.29, 22.16], [1.31, 4.89, 22.16], [3.93, 7.64, 23.08], [1.29, 5.88, 22.98], [3.86, 8.78, 23.7], [3.83, 5.27, 23.77], [1.23, 1.72, 23.82], [4.94, 9.39, 24.04], [2.72, 9.32, 23.91], [1.2, 2.93, 24.32], [3.69, 1.29, 24.5], [0.06, 3.45, 24.59], [2.31, 3.52, 24.53], [10.06, 10.05, 6.51], [7.81, 10.06, 6.51], [6.38, 1.91, 6.99], [8.93, 0.29, 6.83], [5.27, 4.2, 7.33], [7.49, 4.18, 7.36], [8.93, 1.42, 7.49], [6.38, 8.33, 7.64], [6.38, 4.77, 7.61], [8.94, 7.77, 8.34], [6.39, 5.93, 8.22], [8.94, 8.76, 9.15], [8.94, 5.32, 9.13], [6.38, 1.89, 9.42], [10.05, 9.29, 9.53], [7.82, 9.29, 9.53], [6.39, 3.01, 10.06], [8.94, 1.37, 10.09], [5.27, 3.55, 10.39], [7.5, 3.55, 10.41], [10.05, 6.63, 11.29], [7.82, 6.63, 11.28], [6.38, 8.81, 11.62], [8.94, 7.15, 11.67], [5.27, 0.88, 12.15], [7.5, 0.88, 12.15], [8.94, 8.24, 12.36], [6.38, 4.82, 12.43], [6.38, 1.41, 12.53], [8.94, 4.31, 13.21], [6.38, 2.43, 13.32], [8.94, 5.33, 14.0], [8.94, 1.92, 14.1], [6.38, 8.77, 14.17], [10.06, 5.86, 14.37], [7.82, 5.86, 14.37], [6.38, 9.86, 14.86], [8.94, 8.21, 14.91], [5.27, 0.12, 15.23], [7.5, 0.12, 15.23], [10.06, 3.22, 16.13], [7.82, 3.22, 16.13], [6.38, 5.4, 16.45], [8.94, 3.75, 16.5], [5.27, 7.75, 16.99], [7.5, 7.75, 16.99], [8.94, 4.84, 17.2], [6.38, 1.41, 17.26], [6.38, 8.28, 17.36], [8.94, 0.91, 18.05], [6.38, 9.3, 18.16], [8.94, 1.93, 18.84], [8.94, 8.79, 18.94], [6.38, 5.37, 19.01], [10.06, 2.46, 19.21], [7.82, 2.46, 19.21], [6.39, 6.44, 19.73], [8.94, 4.8, 19.74], [5.27, 6.97, 20.1], [7.5, 6.95, 20.12], [10.05, 10.08, 20.92], [7.82, 10.04, 20.99], [6.37, 1.98, 21.3], [8.93, 0.33, 21.29], [5.31, 4.36, 21.87], [7.54, 4.3, 21.91], [8.93, 1.46, 21.91], [6.38, 8.24, 22.25], [6.43, 4.81, 22.32], [8.91, 7.66, 23.02], [6.44, 5.74, 23.22], [8.93, 8.76, 23.72], [9.03, 5.33, 23.7], [6.51, 2.02, 23.86], [10.04, 9.34, 23.96], [7.82, 9.28, 24.1], [6.3, 2.85, 24.82], [8.94, 1.28, 24.37], [5.16, 3.4, 24.96], [7.28, 3.07, 25.66], [1.52, 9.9, 36.56], [8.36, 1.34, 36.72], [5.29, 9.9, 36.2], [3.43, 1.34, 35.75], [0.05, 1.33, 35.04], [7.8, 9.9, 34.88], [4.46, 9.9, 33.7], [2.54, 1.33, 33.43], [9.72, 9.9, 33.23], [6.51, 1.33, 33.09], [4.35, 9.88, 30.82], [1.09, 1.36, 30.51], [8.28, 9.9, 30.43], [6.37, 1.35, 30.1], [3.12, 1.04, 29.05], [0.45, 9.73, 28.89], [7.4, 9.87, 28.06], [5.48, 1.29, 27.64], [2.28, 9.86, 27.13], [9.34, 1.33, 27.4], [1.52, 3.05, 36.56], [8.36, 4.76, 36.72], [5.29, 3.05, 36.2], [3.43, 4.77, 35.75], [0.05, 4.76, 35.04], [7.8, 3.05, 34.88], [4.46, 3.05, 33.7], [2.54, 4.76, 33.43], [9.72, 3.05, 33.23], [6.51, 4.76, 33.09], [4.35, 3.03, 30.74], [1.13, 4.84, 30.66], [8.25, 3.08, 30.34], [6.34, 4.79, 30.12], [3.02, 4.98, 28.95], [0.36, 3.29, 28.85], [7.33, 3.09, 27.91], [5.43, 4.82, 27.68], [2.42, 3.01, 27.43], [9.28, 4.85, 27.19], [1.52, 6.47, 36.56], [8.36, 8.19, 36.72], [5.29, 6.48, 36.2], [3.43, 8.19, 35.75], [0.05, 8.19, 35.04], [7.8, 6.47, 34.88], [4.46, 6.47, 33.7], [2.54, 8.19, 33.43], [9.72, 6.47, 33.23], [6.51, 8.18, 33.09], [4.32, 6.48, 30.78], [1.11, 8.13, 30.68], [8.27, 6.47, 30.43], [6.37, 8.19, 30.12], [3.06, 8.26, 29.02], [0.44, 6.47, 28.8], [7.34, 6.49, 28.08], [5.48, 8.21, 27.63], [2.34, 6.55, 27.08], [9.26, 8.18, 27.2]], "largest_force_eV_per_A": 0.065}, "run_times": ["structure search with the learned potential PET-MAD and D3 (220 atoms): 890 s on 16 vCPUs (AMD EPYC).", "r²SCAN+rVV10 potentials and edges of a bulk crystal in our DFT code (20 atoms): 7 s on 16 vCPUs (AMD EPYC).", "HSE06 band edges of a bulk crystal in our DFT code (20 atoms): 9 s on 16 vCPUs (AMD EPYC).", "r²SCAN+rVV10 relaxation of a slab in our DFT code, 3 runs (60 to 220 atoms): 92 to 741 s each on 16 vCPUs (AMD EPYC, Intel Xeon).", "r²SCAN+rVV10 single point of a slab in our DFT code (220 atoms): 499 s on 60 vCPUs (Intel Xeon).", "r²SCAN+rVV10 single point of a slab in our DFT code, 2 runs (60 to 160 atoms): 73 to 202 s each on 16 vCPUs (AMD EPYC)."]}